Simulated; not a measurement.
{"property": "how strain changes a point defect's energies", "host": "rhombohedral LaAlO3", "formula": "LaAlO3", "defect": "Ca on a site of La paired with N on a site of O", "symbol": "Ca_La–N_O", "method": "Plane-wave PAW DFT, in a supercell of 160 sites with one k-point away from Γ, Gaussian smearing of 0.01 eV and no symmetry, at 0 K and without vibrations, dispersion or spin–orbit coupling. Each charge starts from its own lowest site, structure and spin, which a search of many sites, rebonded shapes and random moves had found in r²SCAN and HSE06, without strain and with an older build. HSE06 relaxed the atoms to 0.005 eV/Å without strain, and to 0.01 at each strain of the series. DD-r²SCAN and r²SCAN each moved the atoms again, without strain. Each method has its own lattice and elastic constants, and its cutoff's middle is 510 eV in HSE06, 570 eV in DD-r²SCAN and 570 eV in r²SCAN. DD-r²SCAN is a dielectric-dependent global hybrid on r²SCAN, whose 22.6% of exact exchange is the inverse of r²SCAN's optical permittivity. Each relaxed cell was searched for lower electronic states, with an open shell's net spin held. A strained one starts from the unstrained structure and magnetic order, so another form may come lower under strain. Dipoles come from the stress less the perfect supercell's, averaged over the defect's own symmetry. Charged formation energies have Kumagai and Oba's correction, with r²SCAN's static permittivity and its slope in the strain. Their dipoles take the band edge's own slope, in place of the program's estimated offset.", "known_error": "Against measurements, and as a share of their mean size, HSE06 missed the volumes of 12 dopants in Si, Ge, GaAs and diamond by 20% on average, the pressure shifts of 16 levels in Si, Ge, GaAs and InP by 19%, and the traceless dipoles of 6 defects in Si and diamond by 26%, with every clear sign right. Most of those levels' shifts are largely the band's own. No other host was checked, and so no oxide or nitride.", "definitions": "Strain and stress are positive in tension. The conventional cell's a lies along x and its b in the plane of x and y, and tensors are listed as xx, yy, zz, yz, xz and xy. The elastic dipole is minus the formation energy's slope in the strain, with the atoms' chemical potentials fixed. The relaxation volume is that energy's slope in the pressure, where 1 Å³ is 6.24 meV/GPa. It's the crystal's change of volume at a fixed number of sites. An atom's listed neighbours are only its nearest, and may leave out bonds that are over about a tenth longer. A charged defect's values depend on where its electrons go, and have the Fermi level tied to the valence band's top unless they name the conduction band. Where a strain splits either edge, dipoles and slopes take its mean, while the series takes the highest valence state and the lowest conduction one. Under biaxial strain the crystal is a film on the named plane with a free face, and under uniaxial stress a bar along the named direction with free sides, both by linear elasticity. Slopes are for the printed orientation under each equivalent plane or direction. The series takes at each sign the one that lowers the energy most, as if the defect could turn. Each charge is oriented and turned by itself, so the difference of two charges' printed slopes needn't be a level's. The values hold only for the printed form and its copies under the host's symmetry. Any form on an unlike site or along an unlike bond wasn't strained, though it can lie close in energy and have slopes of the other sign.", "notes": ["This host's stress is far from linear in a strain of 1%, so its elastic constants, and the volumes and slopes that rest on them, are rough.", "By the search it can also take the charge -2, -1, +1, +5 and +6, at which it wasn't strained.", "All the methods share a supercell and k-point that needn't have the host's symmetry. Where an unpaired electron has nearly equal orbitals to choose from, that can pick one or turn the dipole.", "In HSE06 even the far atoms around the charge +4 moved by a mean 0.12 Å, so its dipole probably depends on the supercell.", "The series has no value for the charge +4 at a biaxial strain of -2%, a biaxial strain of +1% and a biaxial strain of +2%, since the whole supercell distorted, so the strained host may not be stable around it.", "In HSE06 even the far atoms around the charge +3 moved by a mean 0.14 Å, so its dipole probably depends on the supercell.", "At a uniaxial strain of +1% in HSE06, the charge +3 may have changed its form, as its energy is 22 meV higher than the stresses account for.", "The series has no value for the charge +3 at a biaxial strain of -2% and a uniaxial strain of -1%, since the whole supercell distorted, so the strained host may not be stable around it.", "At a uniaxial strain of +1% in HSE06, the charge +2 may have changed its form, as its energy is 17 meV higher than the stresses account for.", "The series has no value for the charge +2 at a biaxial strain of -2%, since the whole supercell distorted, so the strained host may not be stable around it."], "host_crystal": {"space_group": "R-3c", "a_b_c_Å": {"HSE06": [5.359, 5.359, 13.07], "DD-r²SCAN": [5.341, 5.341, 13.046], "r²SCAN": [5.369, 5.369, 13.111]}, "volume_per_atom_Å3": {"HSE06": 10.83, "DD-r²SCAN": 10.74, "r²SCAN": 10.91}, "bulk_modulus_GPa": {"HSE06": 200, "DD-r²SCAN": 211, "r²SCAN": 200}, "elastic_constants_in_HSE06_GPa": {"C11": 333, "C12": 166, "C13": 95, "C14": 47, "C24": -47, "C33": 425, "C44": 115, "C56": 47, "C66": 83}, "band_gap_eV": {"HSE06": 5.46, "DD-r²SCAN": 6.22, "r²SCAN": 4.39}, "gap_under_pressure_meV_per_GPa": {"HSE06": -9.1, "DD-r²SCAN": -8.3, "r²SCAN": -5.9}, "dipole_to_add_per_unit_charge_for_the_conduction_band_in_HSE06_eV": [-3.9, -3.9, 2.6, 0.0, 0.0, 0.0]}, "states": [{"charge": 4, "net_spin_μB": 0, "structure_in_HSE06": {"point_group_within_0.1_Å": "1", "in_words": "One N lies between the sites, with 3 O at 1.39 to 1.41 Å and 1 Ca at 2.20 Å. One Ca has 1 N at 2.20 Å, 2 O at 2.21 to 2.30 Å, 5 O at 2.46 to 2.60 Å, 1 Al at 2.80 Å and 2 Al at 2.99 to 3.00 Å, and lies 0.62 Å from a site of La, which in the perfect crystal has 12 neighbours at a mean 2.68 Å. A site of O, which in the perfect crystal has 6 neighbours at a mean 2.42 Å, is empty, with 2 Al at 2.05 to 2.07 Å, 2 La at 2.66 to 2.78 Å, 1 La at 2.98 Å and 1 Ca at 3.04 Å from its middle. The host's other largest moves are O by 0.65 Å, O by 0.44 Å, Al by 0.41 Å and O by 0.36 Å.", "nearest_atoms_Å": ["N -0.66 0.81 0.77", "Ca 1.29 -0.22 0.76", "O -1.89 0.27 0.43", "O -0.78 2.17 0.51", "O -0.64 0.78 2.18", "Al -2.00 -1.61 -0.42", "Al 0.89 0.16 -2.71", "Al -2.21 1.86 1.89", "O 3.48 0.07 0.64", "O 2.14 -2.35 0.58", "O -2.96 -0.68 -1.66", "O 0.95 -1.49 2.85", "O 2.04 -0.74 -1.55", "O 2.18 0.84 2.91", "O -0.55 -2.00 0.61", "La -2.02 1.75 -1.72", "La -1.95 -1.51 -3.80", "Al 3.47 -1.49 -0.45", "La 0.84 -3.10 -1.52", "Al 3.45 1.62 1.73"]}, "Bader_charges_and_volumes_in_HSE06": "N +0.37 e and 6.5 Å³; Ca +1.58 e and 10.5 Å³; the perfect host's Al +2.59 e and 3.1 Å³; the perfect host's La +2.19 e and 16.3 Å³; the perfect host's O -1.59 e and 11.6 Å³", "elastic_dipole_eV": {"HSE06": [23.6, 3.6, 23.0, 4.2, -2.9, -10.2], "DD-r²SCAN": [24.0, 7.0, 17.5, 3.8, -3.8, -11.2], "r²SCAN": [22.9, 6.2, 19.2, 3.8, -3.2, -10.5]}, "relaxation_volume_Å3": {"HSE06": 13.3, "DD-r²SCAN": 12.2, "r²SCAN": 12.8}, "relaxation_volume_with_the_Fermi_level_at_the_conduction_band_Å3": {"HSE06": 7.5, "DD-r²SCAN": 6.9, "r²SCAN": 9.0}, "slopes_of_the_formation_energy": {"meV_per_%_of_biaxial_strain": {"(0 0 1)": {"HSE06": -169, "DD-r²SCAN": -232, "r²SCAN": -206}}, "meV_per_%_of_strain_under_uniaxial_stress": {"[1 0 0]": {"HSE06": -167, "DD-r²SCAN": -161, "r²SCAN": -151}, "[1 1 0]": {"HSE06": 149, "DD-r²SCAN": 127, "r²SCAN": 129}, "[0 1 0]": {"HSE06": -94, "DD-r²SCAN": -129, "r²SCAN": -117}}}}, {"charge": 3, "net_spin_μB": 1, "structure_in_HSE06": {"point_group_within_0.04_Å": "1", "in_words": "One Ca has 6 O at 2.29 to 2.55 Å, 1 N at 2.30 Å, 1 O at 2.71 Å and 4 Al at 2.90 to 3.14 Å, and lies 0.53 Å from a site of La, which in the perfect crystal has 12 neighbours at a mean 2.68 Å. One N lies between the sites, with 2 O at 1.33 to 1.34 Å, 1 Ca at 2.30 Å and 1 La at 2.51 Å. A site of O, which in the perfect crystal has 6 neighbours at a mean 2.42 Å, is empty, with 2 Al at 2.08 to 2.09 Å, 1 La at 2.75 Å, 1 Ca at 2.85 Å and 2 La at 2.92 to 2.96 Å from its middle. The host's other largest moves are O by 0.50 Å, O by 0.39 Å, O by 0.38 Å and O by 0.37 Å. The largest moments, in μB, are 0.47 on N, 0.19 on O and 0.18 on O.", "nearest_atoms_Å": ["Ca 1.26 -0.92 0.37", "N -0.81 -0.45 -0.52", "O -1.81 -0.94 0.23", "O -0.62 -1.28 -1.55", "Al 0.93 2.33 -1.05", "Al -2.01 0.79 1.44", "O 3.55 -0.92 0.30", "O 0.78 -2.28 2.21", "O 2.02 1.37 0.11", "O -0.51 0.15 2.23", "O 2.18 0.03 2.42", "O 2.12 -3.22 0.07", "La -2.05 0.88 -2.25", "O 2.14 -1.46 -1.96", "La 0.84 2.28 2.38", "Al 3.48 0.74 1.25", "La -1.93 3.92 0.14", "Al 3.48 -2.36 -0.94", "O -0.64 -3.32 0.09", "Al 0.79 -0.81 3.38"]}, "Bader_charges_and_volumes_in_HSE06": "Ca +1.59 e and 10.7 Å³; N +0.11 e and 8.7 Å³", "elastic_dipole_eV": {"HSE06": [6.7, 7.8, 22.5, -7.6, 5.2, 1.0], "DD-r²SCAN": [9.6, 9.4, 18.7, -6.5, 5.8, 0.6], "r²SCAN": [8.3, 8.4, 18.7, -6.4, 5.7, 0.8]}, "relaxation_volume_Å3": {"HSE06": 9.7, "DD-r²SCAN": 9.4, "r²SCAN": 9.3}, "relaxation_volume_with_the_Fermi_level_at_the_conduction_band_Å3": {"HSE06": 5.3, "DD-r²SCAN": 5.4, "r²SCAN": 6.5}, "slopes_of_the_formation_energy": {"meV_per_%_of_biaxial_strain": {"(0 0 1)": {"HSE06": -44, "DD-r²SCAN": -108, "r²SCAN": -84}}, "meV_per_%_of_strain_under_uniaxial_stress": {"[1 0 0]": {"HSE06": -49, "DD-r²SCAN": -68, "r²SCAN": -59}, "[1 1 0]": {"HSE06": 25, "DD-r²SCAN": 19, "r²SCAN": 23}, "[0 1 0]": {"HSE06": -5, "DD-r²SCAN": -28, "r²SCAN": -20}}}}, {"charge": 2, "net_spin_μB": 0, "structure_in_HSE06": {"point_group_within_0.1_Å": "1", "in_words": "One Ca has 1 N at 2.29 Å, 5 O at 2.32 to 2.58 Å, 1 Al at 2.87 Å and 3 Al at 3.06 to 3.19 Å, and lies 0.43 Å from a site of La, which in the perfect crystal has 12 neighbours at a mean 2.68 Å. One N lies between the sites, with 2 O at 1.47 to 1.48 Å, 1 Al at 1.84 Å and 1 Ca at 2.29 Å. A site of O, which in the perfect crystal has 6 neighbours at a mean 2.42 Å, is empty, with 2 Al at 2.08 to 2.19 Å, 2 La at 2.77 Å, 1 Ca at 2.90 Å and 1 La at 2.97 Å from its middle. The host's other largest moves are Al by 0.42 Å.", "nearest_atoms_Å": ["N 0.45 -0.59 0.44", "Ca 0.45 1.59 -0.27", "O 1.73 -1.15 0.01", "O 0.57 -0.44 1.91", "Al 0.34 -2.31 1.06", "Al -2.44 -0.30 -1.36", "O 0.48 2.72 -2.33", "O -0.91 3.46 -0.13", "O 1.79 3.67 -0.17", "O 2.94 1.25 -0.24", "O 1.61 2.08 1.97", "La 0.40 -1.91 -2.44", "La -2.38 -0.30 2.07", "Al 0.36 4.28 -1.26", "La -2.40 -3.54 -0.19", "Al 3.03 2.73 0.91", "Al 0.37 1.17 -3.41", "Al -2.29 2.71 0.92"]}, "Bader_charges_and_volumes_in_HSE06": "Ca +1.60 e and 10.9 Å³; N -0.43 e and 10.8 Å³", "elastic_dipole_eV": {"HSE06": [1.5, 18.2, 6.4, -4.5, 0.8, 5.2], "DD-r²SCAN": [0.8, 18.6, 4.9, -5.1, 0.9, 4.4], "r²SCAN": [0.9, 18.0, 5.1, -4.6, 0.7, 4.5]}, "relaxation_volume_Å3": {"HSE06": 7.0, "DD-r²SCAN": 6.2, "r²SCAN": 6.4}, "relaxation_volume_with_the_Fermi_level_at_the_conduction_band_Å3": {"HSE06": 4.1, "DD-r²SCAN": 3.5, "r²SCAN": 4.5}, "slopes_of_the_formation_energy": {"meV_per_%_of_biaxial_strain": {"(0 0 1)": {"HSE06": -169, "DD-r²SCAN": -173, "r²SCAN": -166}}, "meV_per_%_of_strain_under_uniaxial_stress": {"[1 0 0]": {"HSE06": 64, "DD-r²SCAN": 64, "r²SCAN": 65}, "[1 1 0]": {"HSE06": -154, "DD-r²SCAN": -146, "r²SCAN": -145}, "[0 1 0]": {"HSE06": -22, "DD-r²SCAN": -39, "r²SCAN": -32}}}}], "levels": [{"transition": "(+4/+3)", "notes": ["These charges' lowest forms are different centres, on unlike sites, along unlike axes or with their parts exchanged. So this level and its shifts hold only if the defect can move from one to the other.", "In r²SCAN it lies outside the gap."], "above_the_valence_band_eV": {"HSE06": 0.57, "DD-r²SCAN": 0.84, "r²SCAN": -0.37}, "growth_of_its_distance_from_the_valence_band_meV_per_GPa": {"HSE06": -23, "DD-r²SCAN": -18, "r²SCAN": -22}, "growth_of_its_distance_from_the_conduction_band_meV_per_GPa": {"HSE06": 13, "DD-r²SCAN": 9, "r²SCAN": 16}}, {"transition": "(+3/+2)", "above_the_valence_band_eV": {"HSE06": 1.36, "DD-r²SCAN": 1.76, "r²SCAN": 0.57}, "growth_of_its_distance_from_the_valence_band_meV_per_GPa": {"HSE06": -17, "DD-r²SCAN": -20, "r²SCAN": -18}, "growth_of_its_distance_from_the_conduction_band_meV_per_GPa": {"HSE06": 8, "DD-r²SCAN": 12, "r²SCAN": 12}}], "agreement_of_the_methods": "Each of the defect's volumes and slopes has 3 methods. Of the 22 that aren't close to zero, they agree on every sign, and their range is a median 22% of the largest size. They agree on the order of the charges' volumes.", "series_in_HSE06": {"hydrostatic_pressure": {"volume_change_%": [-1.5, 0.0, 1.5], "pressure_GPa": [3.1, 0.0, -2.89], "band_gap_eV": [5.426, 5.456, 5.486], "charge_+4": {"change_in_formation_energy_meV": [240, 0, -252], "the_same_at_the_conduction_band_meV": [119, 0, -133], "mean_distance_from_N_to_its_3_nearest_O_Å": [1.396, 1.397, 1.398], "mean_distance_from_Ca_to_its_1_nearest_N_Å": [2.188, 2.203, 2.218]}, "charge_+3": {"change_in_formation_energy_meV": [176, 0, -186], "the_same_at_the_conduction_band_meV": [85, 0, -96], "mean_distance_from_Ca_to_its_6_nearest_O_Å": [2.413, 2.42, 2.429], "mean_distance_from_N_to_its_2_nearest_O_Å": [1.339, 1.339, 1.34]}, "charge_+2": {"change_in_formation_energy_meV": [126, 0, -136], "the_same_at_the_conduction_band_meV": [66, 0, -76], "mean_distance_from_Ca_to_its_1_nearest_N_Å": [2.268, 2.287, 2.307], "mean_distance_from_N_to_its_2_nearest_O_Å": [1.474, 1.475, 1.476]}, "(+4/+3)_between_different_centres_above_the_valence_band_eV": [0.507, 0.571, 0.638], "(+3/+2)_above_the_valence_band_eV": [1.316, 1.365, 1.415]}, "biaxial_strain_on_(0 0 1)": {"strain_%": [-2.0, -1.0, 0.0, 1.0, 2.0], "stress_GPa": [-9.81, -4.72, 0.0, 4.4, 8.5], "volume_change_per_unit_strain": 1.55, "band_gap_eV": [5.244, 5.36, 5.456, 5.516, 5.526], "rise_of_the_valence_top_beyond_its_mean_slope_meV": [13, 3, 0, 23, 87], "charge_+4": {"change_in_formation_energy_meV": [null, 153, 0, null, null], "the_same_at_the_conduction_band_meV": [null, -232, 0, null, null], "mean_distance_from_N_to_its_3_nearest_O_Å": [null, 1.395, 1.397, null, null], "mean_distance_from_Ca_to_its_1_nearest_N_Å": [null, 2.186, 2.203, null, null]}, "charge_+3": {"change_in_formation_energy_meV": [null, 39, 0, 26, 143], "the_same_at_the_conduction_band_meV": [null, -250, 0, 205, 352], "mean_distance_from_Ca_to_its_6_nearest_O_Å": [null, 2.413, 2.42, 2.43, 2.441], "mean_distance_from_N_to_its_2_nearest_O_Å": [null, 1.339, 1.339, 1.34, 1.34]}, "charge_+2": {"change_in_formation_energy_meV": [null, 98, 0, -153, -260], "the_same_at_the_conduction_band_meV": [null, -94, 0, -33, -121], "mean_distance_from_Ca_to_its_1_nearest_N_Å": [null, 2.26, 2.287, 2.318, 2.354], "mean_distance_from_N_to_its_2_nearest_O_Å": [null, 1.474, 1.475, 1.474, 1.473]}, "(+4/+3)_between_different_centres_above_the_valence_band_eV": [null, 0.457, 0.571, null, null], "(+3/+2)_above_the_valence_band_eV": [null, 1.424, 1.365, 1.186, 0.962]}, "uniaxial_stress_along_[1 0 0]_unless_another_is_named": {"strain_%": [-1.0, 0.0, 1.0], "stress_GPa": [-2.82, 0.0, 3.0], "volume_change_per_unit_strain": 0.34, "band_gap_eV": [4.99, 5.456, 5.163], "rise_of_the_valence_top_beyond_its_mean_slope_meV": [78, 0, 32], "charge_+4": {"direction": ["[1 1 0]", null, "[1 0 0]"], "change_in_formation_energy_meV": [221, 0, -4], "the_same_at_the_conduction_band_meV": [-1644, 0, -1177], "mean_distance_from_N_to_its_3_nearest_O_Å": [1.395, 1.397, 1.397], "mean_distance_from_Ca_to_its_1_nearest_N_Å": [2.209, 2.203, 2.211]}, "charge_+3": {"change_in_formation_energy_meV": [null, 0, 107], "the_same_at_the_conduction_band_meV": [null, 0, -773], "mean_distance_from_Ca_to_its_6_nearest_O_Å": [null, 2.42, 2.432], "mean_distance_from_N_to_its_2_nearest_O_Å": [null, 1.339, 1.34]}, "charge_+2": {"direction": ["[1 0 0]", null, "[1 1 0]"], "change_in_formation_energy_meV": [119, 0, -41], "the_same_at_the_conduction_band_meV": [-814, 0, -628], "mean_distance_from_Ca_to_its_1_nearest_N_Å": [2.29, 2.287, 2.3], "mean_distance_from_N_to_its_2_nearest_O_Å": [1.476, 1.475, 1.475]}, "(+4/+3)_between_different_centres_above_the_valence_band_eV": [null, 0.571, 0.682], "(+3/+2)_above_the_valence_band_eV": [null, 1.365, 1.217]}}, "run_times": ["HSE06 relaxation and search for lower states of the perfect supercell, in the DFT code (160 atoms): 37 s on one H200.", "HSE06 relaxation and search for lower states, in the DFT code, 3 runs (160 atoms): 34 to 52 s each on one H100.", "HSE06 relaxations and searches for lower states under strain of the perfect supercell, in the DFT code, 4 runs (160 atoms): 50 to 96 s each on one H200.", "HSE06 relaxations and searches for lower states under strain, in the DFT code, 3 runs (160 atoms): 265 to 309 s each on one H100.", "DD-r²SCAN relaxation and search for lower states of the perfect supercell, in the DFT code (160 atoms): 49 s on one H200.", "DD-r²SCAN relaxation and search for lower states, in the DFT code, 3 runs (160 atoms): 41 to 51 s each on one H100.", "r²SCAN relaxation and search for lower states of the perfect supercell, in the DFT code (160 atoms): 339 s on 8 vCPUs (AMD EPYC).", "r²SCAN relaxation and search for lower states, in the DFT code, 3 runs (160 atoms): 241 to 507 s each on 8 vCPUs (AMD EPYC 9755)."]}